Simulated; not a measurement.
{"material": "P6₃mc InN(11-20) on Fm-3m Xe(110)", "family": "junctions of semiconductors and insulators", "design": {"substrate": "Xe", "film": "InN", "fit": 1}, "method": "One abrupt interface between two stoichiometric slabs in vacuum, at 0 K, with the film strained to the substrate. Indices are on the axes of each space group's standard setting. Each crystal was relaxed beforehand in r²SCAN+rVV10 in VASP. The learned potential PET-MAD ranked its faces and endings, and with D3 chose the arrangement, and but for magnetic metals and some other magnets set the film's thinning and inner displacements and each slab's far face, which DFT holds as they are. r²SCAN+rVV10 in our DFT code (PAW, 480 eV, dipole correction) relaxed up to 6 Å on each side of the interface, and the same atoms of each slab alone, for up to three pairs of endings. The values are those of the pair with the highest work of separation less the cost of its two cuts, which is the potential's less what the bare slabs gain in DFT. Band edges are those of the unstrained bulk crystals in HSE06, plus any spin–orbit shift from r²SCAN in VASP, lined up by the atoms' potentials in each slab's middle, and followed to the interface along any field there.", "check_against_measurements": {"summary": "The valence offsets were compared with published measurements on 103 pairs, whatever face was measured, and the conduction offsets on 40, many of them derived from measured gaps. They were 0.91 and 0.93 eV off (root mean square). Half of the valence offsets were within 0.38 eV, but 19 missed by over 1 eV, and the worst by 3.9 eV. Sorted afterwards, those with a face that is said to be made neutral by a partly filled plane, or with a warning of a field, did no better than predicting no change, and those with a gap of over 6 eV were about 1.2 eV off. The work and the dipole are unchecked. About a fifth of the library was added after this comparison: most of its magnets, ordered alloys and semimetals, every crystal of over 24 atoms, and those with Pr, Nd or a noble gas.", "properties": {"valence offset": {"bar": "missed, with a mean error in a change of 0.92 eV, against a bar of 0.35 and 1.76 for predicting no change", "least_change_taken_as_resolved": "0.95 eV"}, "conduction offset": {"bar": "missed, with a mean error in a change of 0.70 eV, against a bar of 0.35 and 1.42 for predicting no change", "least_change_taken_as_resolved": "0.95 eV"}}}, "known_limit": "Our DFT code often warns that a k-mesh, which is shifted off Γ, lacks the crystal's symmetry. For 107 bulk crystals with that warning, the HSE06 gaps were within 0.1 eV of VASP's. Its effect on the slabs is untested.", "warnings": ["Nothing tests how far the two crystals would react in time, or whether this interface could be grown. Other faces, endings or oxygen contents can give very different values."], "caution": "Some of these results are doubtful; see the notes after them.", "substrate": {"formula": "Xe", "space_group": "Fm-3m", "lattice_lengths_A": [6.121, 6.121, 6.121], "face": "(110)", "cells_in_the_ending": 1, "outer_planes_before_relaxing": "Xe, Xe at 2.2 Å", "hse06_gap_eV": 6.97, "r2scan_rvv10_gap_without_spin_orbit_coupling_eV": 6.83, "spin_orbit_coupling_included": true, "bare_ionisation_energy_eV": 7.96, "bare_electron_affinity_eV": 0.99}, "film": {"formula": "InN", "space_group": "P6_3mc", "lattice_lengths_A": [3.54, 3.54, 5.723], "face": "(11-20)", "cells_in_the_ending": 1, "outer_planes_before_relaxing": "In₂N₂, In₂N₂ at 1.8 Å", "on_the_relaxed_bare_face": "each element's outermost atom lies at a depth of 0.0 Å for N and 0.2 Å for In", "note": "The lattice lengths are the unstrained crystal's, and the bare levels the strained film's.", "hse06_gap_eV": 0.68, "r2scan_rvv10_gap_without_spin_orbit_coupling_eV": 0.04, "spin_orbit_coupling_included": true, "bare_ionisation_energy_eV": 5.96, "bare_electron_affinity_eV": 5.28}, "fit": "3 cells of InN(11-20) on 4 of Xe(110), with [1-100] along [001], in 106.0 Å² and 192 atoms; the film is strained by +0.8% and −0.2% in the plane and −0.1% along its normal", "values": {"valence_offset_eV": 2.5, "conduction_offset_eV": -3.78, "work_of_separation_J_per_m2": 0.21, "shortest_distance_across_A": 3.42, "interface_dipole_eV": 0.51, "alignment": "straddling (type I), with the lower conduction edge in InN and the higher valence edge in InN"}, "standard_errors": {}, "definitions": {"valence_offset_eV": "The film's valence edge less the substrate's.", "conduction_offset_eV": "The film's conduction edge less the substrate's.", "work_of_separation_J_per_m2": "The energy to part the interface into two relaxed slabs, with the film still strained.", "shortest_distance_across_A": "The shortest distance between an atom of the substrate and one of the film.", "interface_dipole_eV": "How far joining raises the film's levels against the substrate's, from where a common vacuum level puts them."}, "search": ["the learned potential PET-MAD, with D3's dispersion, relaxed 32 placings, and has a work of separation of 0.13 J/m² for this one", "InN ends, before relaxing and in one cell of its face, in In₂N₂, In₂N₂ at 1.8 Å"], "other_endings": [], "bonding": "shortest distance across 3.42 Å (In–Xe, the film's atom first); contacts within 1.17 times their covalent radii and 0.7 Å of both atoms' shortest: none", "structure": {"cell_A": [[0.0, 6.121, 0.0], [-17.313, 0.0, 0.0], [0.0, 0.0, 56.0]], "symbols": "Xe Xe Xe Xe Xe Xe Xe Xe Xe Xe Xe Xe Xe Xe Xe Xe Xe Xe Xe Xe Xe Xe Xe Xe Xe Xe Xe Xe Xe Xe Xe Xe Xe Xe Xe Xe In In N N In In N N In In N N In In N N In In N N In In N N In In N N In In N N In In N N In In N N In In N N In In N N In In N N In In N N In In N N In In N N In In N N In In N N In In N N In In N N In In N N In In N N In In N N In In N N In In N N In In N N In In N N In In N N In In N N In In N N In In N N In In N N In In N N In In N N In In N N In In N N In In N N In In N N In In N N", "substrate_atoms": 36, "positions_from_the_learned_potential_A": [[-13.01, 0.0, 7.27], [-10.84, 3.06, 9.53], [-13.01, 6.12, 11.74], [-10.82, 3.06, 13.96], [-12.98, 0.0, 16.13], [-10.82, 3.06, 18.29], [-13.0, 0.01, 20.48], [-10.83, 2.98, 22.76], [-12.99, 0.05, 24.77], [-8.68, 0.0, 7.27], [-6.52, 3.06, 9.53], [-8.68, 6.12, 11.74], [-6.49, 3.06, 13.96], [-8.66, 0.0, 16.13], [-6.49, 3.06, 18.29], [-8.66, 6.08, 20.52], [-6.51, 2.97, 22.8], [-8.72, 5.83, 24.88], [-4.35, 0.0, 7.27], [-2.19, 3.06, 9.53], [-4.35, 6.12, 11.74], [-2.16, 3.06, 13.96], [-4.33, 0.0, 16.13], [-2.16, 3.06, 18.29], [-4.34, 0.01, 20.48], [-2.18, 3.17, 22.75], [-4.32, 6.12, 24.77], [-0.02, 0.0, 7.27], [-15.17, 3.06, 9.53], [-0.03, 6.12, 11.74], [-15.15, 3.06, 13.96], [0.0, 0.0, 16.13], [-15.15, 3.06, 18.29], [-0.01, 0.06, 20.51], [-15.17, 3.19, 22.78], [-0.06, 0.36, 24.89], [-1.89, 3.91, 48.48], [-4.78, 2.29, 48.48], [-5.63, 4.16, 48.73], [-2.75, 2.04, 48.73], [-2.03, 1.03, 46.99], [-4.91, 5.17, 46.98], [-5.63, 1.07, 46.94], [-2.74, 5.13, 46.94], [-2.02, 4.11, 45.15], [-4.91, 2.09, 45.15], [-5.62, 4.13, 45.19], [-2.73, 2.07, 45.19], [-2.03, 1.06, 43.41], [-4.92, 5.14, 43.41], [-5.63, 1.06, 43.41], [-2.74, 5.14, 43.41], [-2.03, 4.12, 41.64], [-4.92, 2.08, 41.64], [-5.63, 4.12, 41.64], [-2.74, 2.08, 41.64], [-2.03, 1.06, 39.88], [-4.92, 5.14, 39.88], [-5.63, 1.06, 39.88], [-2.74, 5.14, 39.88], [-2.03, 4.12, 38.11], [-4.92, 2.08, 38.11], [-5.63, 4.12, 38.11], [-2.74, 2.08, 38.11], [-2.03, 1.06, 36.34], [-4.92, 5.14, 36.34], [-5.63, 1.06, 36.34], [-2.74, 5.14, 36.34], [-2.03, 4.12, 34.57], [-4.92, 2.08, 34.57], [-5.63, 4.12, 34.57], [-2.74, 2.08, 34.57], [-2.03, 1.06, 32.8], [-4.92, 5.14, 32.8], [-5.63, 1.06, 32.8], [-2.74, 5.14, 32.8], [-2.02, 4.11, 31.07], [-4.91, 2.09, 31.07], [-5.62, 4.13, 31.03], [-2.73, 2.07, 31.03], [-2.03, 1.03, 29.23], [-4.91, 5.17, 29.23], [-5.63, 1.07, 29.28], [-2.74, 5.13, 29.27], [-1.88, 3.9, 27.75], [-4.77, 2.29, 27.75], [-5.63, 4.16, 27.49], [-2.74, 2.04, 27.48], [-7.66, 3.91, 48.48], [-10.55, 2.29, 48.48], [-11.41, 4.16, 48.73], [-8.52, 2.04, 48.73], [-7.8, 1.03, 46.99], [-10.68, 5.17, 46.98], [-11.4, 1.07, 46.94], [-8.52, 5.13, 46.94], [-7.79, 4.11, 45.15], [-10.68, 2.09, 45.15], [-11.39, 4.13, 45.19], [-8.5, 2.07, 45.19], [-7.81, 1.06, 43.41], [-10.69, 5.14, 43.41], [-11.4, 1.06, 43.41], [-8.51, 5.14, 43.41], [-7.81, 4.12, 41.64], [-10.69, 2.08, 41.64], [-11.4, 4.12, 41.64], [-8.51, 2.08, 41.64], [-7.81, 1.06, 39.88], [-10.69, 5.14, 39.88], [-11.4, 1.06, 39.88], [-8.51, 5.14, 39.88], [-7.81, 4.12, 38.11], [-10.69, 2.08, 38.11], [-11.4, 4.12, 38.11], [-8.51, 2.08, 38.11], [-7.81, 1.06, 36.34], [-10.69, 5.14, 36.34], [-11.4, 1.06, 36.34], [-8.51, 5.14, 36.34], [-7.81, 4.12, 34.57], [-10.69, 2.08, 34.57], [-11.4, 4.12, 34.57], [-8.51, 2.08, 34.57], [-7.81, 1.06, 32.8], [-10.69, 5.14, 32.8], [-11.4, 1.06, 32.8], [-8.51, 5.14, 32.8], [-7.79, 4.11, 31.07], [-10.68, 2.09, 31.07], [-11.39, 4.13, 31.03], [-8.5, 2.07, 31.03], [-7.8, 1.04, 29.23], [-10.68, 5.17, 29.23], [-11.4, 1.07, 29.27], [-8.51, 5.14, 29.28], [-7.66, 3.92, 27.75], [-10.54, 2.29, 27.75], [-11.4, 4.16, 27.48], [-8.52, 2.05, 27.5], [-13.43, 3.91, 48.48], [-16.32, 2.29, 48.48], [-17.18, 4.16, 48.73], [-14.29, 2.04, 48.73], [-13.57, 1.03, 46.99], [-16.46, 5.17, 46.98], [-17.17, 1.07, 46.94], [-14.29, 5.13, 46.94], [-13.56, 4.11, 45.15], [-16.45, 2.09, 45.15], [-17.16, 4.13, 45.19], [-14.28, 2.07, 45.19], [-13.58, 1.06, 43.41], [-16.46, 5.14, 43.41], [-17.17, 1.06, 43.41], [-14.28, 5.14, 43.41], [-13.58, 4.12, 41.64], [-16.46, 2.08, 41.64], [-17.17, 4.12, 41.64], [-14.28, 2.08, 41.64], [-13.58, 1.06, 39.88], [-16.46, 5.14, 39.88], [-17.17, 1.06, 39.88], [-14.28, 5.14, 39.88], [-13.58, 4.12, 38.11], [-16.46, 2.08, 38.11], [-17.17, 4.12, 38.11], [-14.28, 2.08, 38.11], [-13.58, 1.06, 36.34], [-16.46, 5.14, 36.34], [-17.17, 1.06, 36.34], [-14.28, 5.14, 36.34], [-13.58, 4.12, 34.57], [-16.46, 2.08, 34.57], [-17.17, 4.12, 34.57], [-14.28, 2.08, 34.57], [-13.58, 1.06, 32.8], [-16.46, 5.14, 32.8], [-17.17, 1.06, 32.8], [-14.28, 5.14, 32.8], [-13.57, 4.11, 31.07], [-16.45, 2.08, 31.07], [-17.16, 4.13, 31.03], [-14.27, 2.07, 31.03], [-13.57, 1.03, 29.23], [-16.45, 5.16, 29.23], [-17.17, 1.06, 29.28], [-14.28, 5.13, 29.28], [-13.43, 3.9, 27.75], [-16.32, 2.27, 27.75], [-17.17, 4.14, 27.5], [-14.29, 2.04, 27.49]], "relaxed_positions_A": [[-13.01, 0.0, 7.27], [-10.84, 3.06, 9.53], [-13.01, 6.12, 11.74], [-10.82, 3.06, 13.96], [-12.98, 0.0, 16.13], [-10.82, 3.06, 18.29], [-13.01, 0.0, 20.49], [-10.86, 2.96, 22.78], [-13.04, 0.02, 24.82], [-8.68, 0.0, 7.27], [-6.52, 3.06, 9.53], [-8.68, 6.12, 11.74], [-6.49, 3.06, 13.96], [-8.66, 0.0, 16.13], [-6.49, 3.06, 18.29], [-8.69, 6.06, 20.55], [-6.52, 2.95, 22.76], [-8.71, 5.74, 24.96], [-4.35, 0.0, 7.27], [-2.19, 3.06, 9.53], [-4.35, 6.12, 11.74], [-2.16, 3.06, 13.96], [-4.33, 0.0, 16.13], [-2.16, 3.06, 18.29], [-4.34, -0.01, 20.49], [-2.18, 3.18, 22.74], [-4.34, 6.14, 24.82], [-0.02, 0.0, 7.27], [-15.17, 3.06, 9.53], [-0.03, 6.12, 11.74], [-15.15, 3.06, 13.96], [0.0, 0.0, 16.13], [-15.15, 3.06, 18.29], [-0.01, 0.07, 20.54], [-15.17, 3.18, 22.78], [-0.05, 0.43, 24.96], [-1.88, 3.91, 48.45], [-4.77, 2.28, 48.45], [-5.63, 4.16, 48.7], [-2.74, 2.04, 48.7], [-2.02, 1.03, 46.96], [-4.91, 5.17, 46.96], [-5.63, 1.07, 46.92], [-2.74, 5.13, 46.92], [-2.02, 4.1, 45.12], [-4.9, 2.09, 45.12], [-5.61, 4.13, 45.16], [-2.73, 2.06, 45.16], [-2.03, 1.05, 43.39], [-4.91, 5.13, 43.39], [-5.62, 1.05, 43.39], [-2.74, 5.13, 43.39], [-2.03, 4.11, 41.62], [-4.91, 2.07, 41.62], [-5.62, 4.12, 41.62], [-2.74, 2.07, 41.62], [-2.03, 1.05, 39.85], [-4.91, 5.13, 39.85], [-5.62, 1.05, 39.85], [-2.74, 5.13, 39.85], [-2.03, 4.11, 38.08], [-4.91, 2.07, 38.08], [-5.62, 4.12, 38.08], [-2.74, 2.07, 38.08], [-2.03, 1.05, 36.31], [-4.91, 5.13, 36.31], [-5.62, 1.05, 36.32], [-2.74, 5.13, 36.31], [-2.03, 4.11, 34.55], [-4.91, 2.07, 34.55], [-5.62, 4.12, 34.55], [-2.74, 2.07, 34.55], [-2.03, 1.05, 32.78], [-4.91, 5.13, 32.78], [-5.62, 1.05, 32.78], [-2.74, 5.13, 32.78], [-2.02, 4.1, 31.03], [-4.9, 2.08, 31.03], [-5.61, 4.12, 31.01], [-2.73, 2.06, 31.01], [-2.02, 1.03, 29.21], [-4.9, 5.15, 29.21], [-5.62, 1.05, 29.25], [-2.74, 5.13, 29.25], [-1.88, 3.92, 27.7], [-4.77, 2.25, 27.69], [-5.62, 4.14, 27.47], [-2.73, 2.04, 27.47], [-7.65, 3.91, 48.45], [-10.54, 2.28, 48.45], [-11.4, 4.16, 48.7], [-8.51, 2.04, 48.7], [-7.79, 1.03, 46.96], [-10.68, 5.17, 46.96], [-11.4, 1.07, 46.92], [-8.51, 5.13, 46.92], [-7.79, 4.1, 45.12], [-10.67, 2.09, 45.12], [-11.38, 4.13, 45.16], [-8.5, 2.06, 45.16], [-7.8, 1.05, 43.39], [-10.68, 5.13, 43.39], [-11.39, 1.05, 43.39], [-8.51, 5.13, 43.39], [-7.8, 4.11, 41.62], [-10.68, 2.07, 41.62], [-11.39, 4.12, 41.62], [-8.51, 2.07, 41.62], [-7.8, 1.05, 39.85], [-10.68, 5.13, 39.85], [-11.39, 1.05, 39.85], [-8.51, 5.13, 39.85], [-7.8, 4.11, 38.08], [-10.68, 2.07, 38.08], [-11.39, 4.12, 38.08], [-8.51, 2.07, 38.08], [-7.8, 1.05, 36.31], [-10.68, 5.13, 36.31], [-11.39, 1.05, 36.32], [-8.51, 5.13, 36.31], [-7.8, 4.11, 34.55], [-10.68, 2.07, 34.55], [-11.39, 4.12, 34.55], [-8.51, 2.07, 34.55], [-7.8, 1.05, 32.78], [-10.68, 5.13, 32.78], [-11.39, 1.05, 32.78], [-8.51, 5.13, 32.78], [-7.79, 4.11, 31.03], [-10.67, 2.08, 31.03], [-11.38, 4.12, 31.01], [-8.5, 2.07, 31.01], [-7.79, 1.04, 29.21], [-10.67, 5.15, 29.21], [-11.39, 1.05, 29.25], [-8.51, 5.14, 29.25], [-7.66, 3.94, 27.68], [-10.54, 2.26, 27.7], [-11.38, 4.14, 27.47], [-8.5, 2.05, 27.47], [-13.42, 3.91, 48.45], [-16.31, 2.28, 48.45], [-17.17, 4.16, 48.7], [-14.29, 2.04, 48.7], [-13.56, 1.03, 46.96], [-16.45, 5.17, 46.96], [-17.17, 1.07, 46.92], [-14.28, 5.13, 46.92], [-13.56, 4.1, 45.12], [-16.44, 2.09, 45.12], [-17.15, 4.13, 45.16], [-14.27, 2.06, 45.16], [-13.57, 1.05, 43.39], [-16.46, 5.13, 43.39], [-17.16, 1.05, 43.39], [-14.28, 5.13, 43.39], [-13.57, 4.11, 41.62], [-16.46, 2.07, 41.62], [-17.16, 4.12, 41.62], [-14.28, 2.07, 41.62], [-13.57, 1.05, 39.85], [-16.46, 5.13, 39.85], [-17.16, 1.05, 39.85], [-14.28, 5.13, 39.85], [-13.57, 4.11, 38.08], [-16.46, 2.07, 38.08], [-17.16, 4.12, 38.08], [-14.28, 2.07, 38.08], [-13.57, 1.05, 36.31], [-16.46, 5.13, 36.31], [-17.16, 1.05, 36.32], [-14.28, 5.13, 36.31], [-13.57, 4.11, 34.55], [-16.46, 2.07, 34.55], [-17.16, 4.12, 34.55], [-14.28, 2.07, 34.55], [-13.57, 1.05, 32.78], [-16.46, 5.13, 32.78], [-17.16, 1.05, 32.78], [-14.28, 5.13, 32.78], [-13.56, 4.11, 31.03], [-16.44, 2.08, 31.03], [-17.15, 4.12, 31.01], [-14.27, 2.07, 31.01], [-13.56, 1.04, 29.21], [-16.44, 5.14, 29.21], [-17.16, 1.04, 29.25], [-14.28, 5.13, 29.25], [-13.43, 3.93, 27.69], [-16.32, 2.24, 27.68], [-17.16, 4.13, 27.47], [-14.27, 2.04, 27.47]], "largest_force_eV_per_A": 0.042}, "notes_on_the_results": {"warnings": ["r²SCAN all but closes InN's gap, so its edges are less sure."]}, "run_times": ["structure search with the learned potential PET-MAD and D3 (192 atoms): 401 s on 16 vCPUs (AMD EPYC).", "r²SCAN+rVV10 potentials and edges of a bulk crystal in our DFT code, 2 runs (1 to 4 atoms): 4 s each on 16 vCPUs (AMD EPYC).", "HSE06 band edges of a bulk crystal in our DFT code, 2 runs (1 to 4 atoms): 6 s each on 16 vCPUs (AMD EPYC).", "r²SCAN+rVV10 relaxation of a slab in our DFT code, 3 runs (36 to 192 atoms): 23 to 986 s each on 16 vCPUs (AMD EPYC, Intel Xeon).", "r²SCAN+rVV10 single point of a slab in our DFT code, 3 runs (36 to 192 atoms): 22 to 222 s each on 16 vCPUs (AMD EPYC, Intel Xeon)."]}